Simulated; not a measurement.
{"formula": "Rb2LiAg3F12", "space_group": "R-3", "property": "orbital make-up of the electronic states", "method": {"name": "r²SCAN, with Löwdin's projections of the states", "program": "our DFT code", "known_error": "In our tests on 61 crystals, our DFT code and VASP agreed within 0.05 eV on a centre and 1 point on a share nine times in ten, but another choice of orbitals often changes a share by 10 to 60% of itself, and typically moves a centre by 0.1 eV, or by 0.3 for an early metal's d and 0.7 for a metal's p."}, "notes": ["Our DFT code projects the states on free atoms' orbitals, made orthogonal by Löwdin's method, and our own script averages over energy, so counts and shares are approximate.", "A shell's centre is the mean energy of the middle 80% of its filled states, over all its element's atoms, and its marks are the means around their 10% and 90% points. Its count includes its share of the bonds, so a formally empty shell has one too.", "What a shell has below the lowest energy that is counted, as in the 2s bands of N, O and F, is left out, so its count can be short.", "Energies are from the valence-band top, and states are counted down to −12 eV, or −17 for Rb 4p. A shell may have gaps between its marks, so its centre is a mean and needn't be a level. Weight in a distant band can pull a mark far out, and the centre too.", "The shares of the highest filled and the lowest empty state are means over any states that are degenerate with them. Those within 0.3 eV can differ, since a flatter band nearby can outweigh that state.", "The rest of the states lies in shells that aren't named, such as most elements' outer s, or in no orbital, as between the atoms. Most metals' empty p shells aren't projected on, so their neighbours' counts and shares take in part of that weight.", "These states are calculated without spin–orbit coupling, which would split Rb 4p.", "The remaining notes are on the crystal's structure and ground state.", "In our tests on oxides and fluorides of Cu or Ag that is beyond divalent, the gap in r²SCAN was typically 45 to 65% narrower than HSE06's, which may itself be too wide."], "structure": {"cell": {"a": 7.619, "c": 16.431}, "sites": [["Rb", "6c", 0, 0, 0.3691], ["Li", "3a", 0, 0, 0], ["Ag", "9d", 0.5, 0, 0.5], ["F", "18f", -0.0036, 0.2122, 0.9275], ["F", "18f", 0.068, 0.5956, 0.9]], "relaxed_in": "r²SCAN", "starting_structure": "a guess, made by putting other elements into another crystal's structure, and relaxing or resizing it with learned potentials"}, "values": {"filled_shells": {"Rb 4p": {"electrons_per_atom": 6.0, "centre_eV": -7.03, "lower_mark_eV": -7.1, "upper_mark_eV": -6.7}, "Ag 4d": {"electrons_per_atom": 8.9, "centre_eV": -2.99, "lower_mark_eV": -5.2, "upper_mark_eV": -0.4}, "F 2p": {"electrons_per_atom": 5.6, "centre_eV": -2.05, "lower_mark_eV": -4.6, "upper_mark_eV": -0.5}}, "shares_within_0.3_eV_of_the_valence_band_top_percent": {"F 2p": 59, "Ag 4d": 39, "the rest": 2}, "shares_within_0.3_eV_of_the_conduction_band_bottom_percent": {"F 2p": 54, "Ag 4d": 44, "the rest": 3}, "shares_of_the_highest_filled_state_percent": {"F 2p": 60, "Ag 4d": 37, "the rest": 3}, "shares_of_the_lowest_empty_state_percent": {"F 2p": 52, "Ag 4d": 44, "the rest": 4}}, "ground_state": {"method": "r²SCAN", "program": "our DFT code", "energy_above_hull_meV_per_atom": 0, "magnetic_order": "none"}, "notes_on_the_results": {"notes": ["The highest energy at which Rb 4p holds most of the states is −6.95 eV, and the next band begins 1.20 eV above that."]}, "run_times": {"this_property": ["Our DFT code, r²SCAN single point with density of states (18 atoms, 4×4×4 k-mesh, 9×9×9 k-mesh for the density of states): 27 s on 16 vCPUs (Intel Xeon)."]}}